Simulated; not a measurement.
{"series": "Co clusters on α-cristobalite SiO₂(101) with 4.9 Si–CH₃ per nm²", "what_changes": "the number of atoms", "about": "These values are gathered from the members' own records, and the series may have further members that aren't given here. A pair of members is compared in the methods that have both. The methods disagree on it if two put it in opposite orders, each by more than any stated margin, and it's otherwise too close to tell if one is within that margin. Signs are counted likewise. A percentage is null where the mean size is within the margin. Agreement between methods doesn't show that they're right.", "quantities": [{"quantity": "heaped less flat, for the whole cluster (positive if flat is lower), in eV", "methods_and_checks": ["Slab DFT in our DFT code, on the lowest flat and heaped clusters that a search with learned potentials and DFT found. Each semilocal method relaxed those, and any hybrid's or VASP's values are single points. A positive binding is a gain. One that breaks or much stretches a bond of the slab counts as reacted, and is used only where no other was found, or where most clusters react. A cluster is heaped if an atom sits on top of others, or stands over 1.2 Å above one and clearly further from the slab, so an upright one counts. Any other is called flat, and can be tilted, puckered or even three-dimensional. Either may be a saddle. This method missed our own marks against measurements. In r²SCAN+rVV10, dimers' binding on metals had a median error of 47% (0.09 eV; always guessing the measured median gives 34%), too strong in 6 of 14, with the right sign in 10 of 11 changes over 0.1 eV. Lone atoms' binding, nearly all on metals, had a median error of 26% (0.53 eV; always guessing the measured median gives 15%), too strong in 21 of 26, with the right sign in 48 of 62 changes over 0.1 eV. Whether the flat cluster of six is the lower gave the observed wetting in 50 of 59 pairs, and wrongly said 'wets' in 9 and 'does not wet' in 0, while guessing that metals alone are wetted gets 50. No nitride, silica or passivated face was among these. The search can miss a form's lowest cluster, and the slab, its mesh or a sheet's cell can be too small. A search of twice the effort from another seed, on 25 random pairs whose surface mostly stays intact, ended over 0.1 eV lower for 8 of 129 structures and as much higher for 1 (by at most 1.2 eV, or 11% of that one's binding against free atoms). It found 6 forms that the first hadn't, and missed 3. With a denser mesh (and a metal one layer thicker) or a wider sheet, the binding per atom of 12 clusters of four against free atoms moved by at most 0.09 eV (2%). Heaped less flat moved by at most 0.11 eV (10% of its mean size), but for one case whose new search missed the lowest heap, by 2.0 eV."], "members": [{"member": "2 atoms", "note": "A reacted structure lies 1.3 eV lower in r²SCAN+rVV10. Its own record lists doubts.", "r²SCAN+rVV10": -0.12, "HSE06+D3(BJ)": -0.26}, {"member": "3 atoms", "note": "Its flat form's atoms differ in height by 1.4 Å, so that form isn't a level layer. A reacted structure lies 1.4 eV lower in r²SCAN+rVV10. Its own record lists doubts.", "r²SCAN+rVV10": -0.13, "PBEsol": 0.5}]}, {"quantity": "binding of the last atom, against a lone adatom, in eV", "methods_and_checks": ["Slab DFT in our DFT code, on the lowest flat and heaped clusters that a search with learned potentials and DFT found. Each semilocal method relaxed those, and any hybrid's or VASP's values are single points. A positive binding is a gain. One that breaks or much stretches a bond of the slab counts as reacted, and is used only where no other was found, or where most clusters react. A cluster is heaped if an atom sits on top of others, or stands over 1.2 Å above one and clearly further from the slab, so an upright one counts. Any other is called flat, and can be tilted, puckered or even three-dimensional. Either may be a saddle. This method missed our own marks against measurements. In r²SCAN+rVV10, dimers' binding on metals had a median error of 47% (0.09 eV; always guessing the measured median gives 34%), too strong in 6 of 14, with the right sign in 10 of 11 changes over 0.1 eV. Lone atoms' binding, nearly all on metals, had a median error of 26% (0.53 eV; always guessing the measured median gives 15%), too strong in 21 of 26, with the right sign in 48 of 62 changes over 0.1 eV. Whether the flat cluster of six is the lower gave the observed wetting in 50 of 59 pairs, and wrongly said 'wets' in 9 and 'does not wet' in 0, while guessing that metals alone are wetted gets 50. No nitride, silica or passivated face was among these. The search can miss a form's lowest cluster, and the slab, its mesh or a sheet's cell can be too small. A search of twice the effort from another seed, on 25 random pairs whose surface mostly stays intact, ended over 0.1 eV lower for 8 of 129 structures and as much higher for 1 (by at most 1.2 eV, or 11% of that one's binding against free atoms). It found 6 forms that the first hadn't, and missed 3. With a denser mesh (and a metal one layer thicker) or a wider sheet, the binding per atom of 12 clusters of four against free atoms moved by at most 0.09 eV (2%). Heaped less flat moved by at most 0.11 eV (10% of its mean size), but for one case whose new search missed the lowest heap, by 2.0 eV."], "members": [{"member": "2 atoms", "note": "A reacted structure lies 1.3 eV lower in r²SCAN+rVV10. Its own record lists doubts.", "r²SCAN+rVV10": 1.87, "PBEsol": 3.05, "rev-vdW-DF2": 2.71, "HSE06+D3(BJ)": 1.53}, {"member": "3 atoms", "note": "Its flat form's atoms differ in height by 1.4 Å, so that form isn't a level layer. A reacted structure lies 1.4 eV lower in r²SCAN+rVV10. Its own record lists doubts.", "r²SCAN+rVV10": 1.87, "PBEsol": 3.1, "rev-vdW-DF2": 2.27}, {"member": "4 atoms", "note": "A reacted structure lies 0.5 eV lower in r²SCAN+rVV10. Its own record lists doubts.", "r²SCAN+rVV10": 2.4, "PBEsol": 3.45, "rev-vdW-DF2": 3.21}, {"member": "5 atoms", "note": "Its flat form's atoms differ in height by 1.0 Å, so that form isn't a level layer. A reacted structure lies 0.9 eV lower in r²SCAN+rVV10. Its own record lists doubts.", "r²SCAN+rVV10": 2.69, "PBEsol": 3.4, "rev-vdW-DF2": 3.08}, {"member": "6 atoms", "note": "A reacted structure lies 0.8 eV lower in r²SCAN+rVV10. Its own record lists doubts.", "r²SCAN+rVV10": 3.15, "PBEsol": 4.54, "rev-vdW-DF2": 3.98}], "agreement": {"margin": 0.05, "all methods": {"on_each_member's_sign": {"agree": 5, "disagree": 0}, "on_each_pair's_order": {"agree": 8, "disagree": 1, "too_close_to_tell": 1}}, "PBEsol against r²SCAN+rVV10": {"on_each_member's_sign": {"agree": 5, "disagree": 0}, "on_each_pair's_order": {"agree": 8, "disagree": 0, "too_close_to_tell": 2}, "mean_difference": 1.11, "mean_absolute_difference_as_percent_of_the_mean_size": 46.4, "mean_absolute_difference_in_changes_between_members_as_percent_of_their_mean_size": 45.6}, "rev-vdW-DF2 against r²SCAN+rVV10": {"on_each_member's_sign": {"agree": 5, "disagree": 0}, "on_each_pair's_order": {"agree": 8, "disagree": 1, "too_close_to_tell": 1}, "mean_difference": 0.654, "mean_absolute_difference_as_percent_of_the_mean_size": 27.3, "mean_absolute_difference_in_changes_between_members_as_percent_of_their_mean_size": 39.3}}}, {"quantity": "energy per atom over the bulk metal, in eV", "methods_and_checks": ["Slab DFT in our DFT code, on the lowest flat and heaped clusters that a search with learned potentials and DFT found. Each semilocal method relaxed those, and any hybrid's or VASP's values are single points. A positive binding is a gain. One that breaks or much stretches a bond of the slab counts as reacted, and is used only where no other was found, or where most clusters react. A cluster is heaped if an atom sits on top of others, or stands over 1.2 Å above one and clearly further from the slab, so an upright one counts. Any other is called flat, and can be tilted, puckered or even three-dimensional. Either may be a saddle. This method missed our own marks against measurements. In r²SCAN+rVV10, dimers' binding on metals had a median error of 47% (0.09 eV; always guessing the measured median gives 34%), too strong in 6 of 14, with the right sign in 10 of 11 changes over 0.1 eV. Lone atoms' binding, nearly all on metals, had a median error of 26% (0.53 eV; always guessing the measured median gives 15%), too strong in 21 of 26, with the right sign in 48 of 62 changes over 0.1 eV. Whether the flat cluster of six is the lower gave the observed wetting in 50 of 59 pairs, and wrongly said 'wets' in 9 and 'does not wet' in 0, while guessing that metals alone are wetted gets 50. No nitride, silica or passivated face was among these. The search can miss a form's lowest cluster, and the slab, its mesh or a sheet's cell can be too small. A search of twice the effort from another seed, on 25 random pairs whose surface mostly stays intact, ended over 0.1 eV lower for 8 of 129 structures and as much higher for 1 (by at most 1.2 eV, or 11% of that one's binding against free atoms). It found 6 forms that the first hadn't, and missed 3. With a denser mesh (and a metal one layer thicker) or a wider sheet, the binding per atom of 12 clusters of four against free atoms moved by at most 0.09 eV (2%). Heaped less flat moved by at most 0.11 eV (10% of its mean size), but for one case whose new search missed the lowest heap, by 2.0 eV."], "members": [{"member": "2 atoms", "note": "A reacted structure lies 1.3 eV lower in r²SCAN+rVV10. Its own record lists doubts.", "r²SCAN+rVV10": 3.42, "PBEsol": 3.84, "rev-vdW-DF2": 3.48}, {"member": "3 atoms", "note": "Its flat form's atoms differ in height by 1.4 Å, so that form isn't a level layer. A reacted structure lies 1.4 eV lower in r²SCAN+rVV10. Its own record lists doubts.", "r²SCAN+rVV10": 3.1, "PBEsol": 3.31, "rev-vdW-DF2": 3.17}, {"member": "4 atoms", "note": "A reacted structure lies 0.5 eV lower in r²SCAN+rVV10. Its own record lists doubts.", "r²SCAN+rVV10": 2.81, "PBEsol": 2.97, "rev-vdW-DF2": 2.78}, {"member": "5 atoms", "note": "Its flat form's atoms differ in height by 1.0 Å, so that form isn't a level layer. A reacted structure lies 0.9 eV lower in r²SCAN+rVV10. Its own record lists doubts.", "r²SCAN+rVV10": 2.58, "PBEsol": 2.76, "rev-vdW-DF2": 2.58}, {"member": "6 atoms", "note": "A reacted structure lies 0.8 eV lower in r²SCAN+rVV10. Its own record lists doubts.", "r²SCAN+rVV10": 2.35, "PBEsol": 2.44, "rev-vdW-DF2": 2.29}], "agreement": {"margin": 0.04, "all methods": {"on_each_member's_sign": {"agree": 5, "disagree": 0}, "on_each_pair's_order": {"agree": 10, "disagree": 0}}, "PBEsol against r²SCAN+rVV10": {"on_each_member's_sign": {"agree": 5, "disagree": 0}, "on_each_pair's_order": {"agree": 10, "disagree": 0}, "mean_difference": 0.212, "mean_absolute_difference_as_percent_of_the_mean_size": 7.4, "mean_absolute_difference_in_changes_between_members_as_percent_of_their_mean_size": 26.7}, "rev-vdW-DF2 against r²SCAN+rVV10": {"on_each_member's_sign": {"agree": 5, "disagree": 0}, "on_each_pair's_order": {"agree": 10, "disagree": 0}, "mean_difference": 0.008, "mean_absolute_difference_as_percent_of_the_mean_size": 1.5, "mean_absolute_difference_in_changes_between_members_as_percent_of_their_mean_size": 13.2}}}]}